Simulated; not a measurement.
{"material": "amorphous Mg₃₅Al₃₁Si₁₈Y₁₆ oxide", "family": "silicate, aluminate and oxynitride glasses", "design": {"Al": 31, "Mg": 35, "Sr": 0, "La": 0, "Y": 16, "Sc": 0, "Ta": 0, "Ti": 0, "nitrogen": 0}, "nominal_atomic_percent": {"Mg": 14.49, "Al": 12.84, "Si": 7.45, "Y": 6.62, "O": 58.59}, "method": "One small cell of this glass, which a learned potential quenched from the melt. r²SCAN in the DFT code relaxed the atoms without spin, in a cell whose volume the potential had set, and HSE06 was run on the result. A gap lies between a cell's highest filled and lowest empty levels at Γ, so tail and defect states count. The formation energy is from the elements' crystals and O₂ and N₂ molecules, with no correction. The quench is many orders of magnitude faster than any real melt's, and the glass has no hydrogen or pores, so a deposited film may be denser or lighter. This composition may crystallise or unmix when it is really melted.", "check_against_measurements": "None of these values has been checked against measurements.", "atoms_in_the_cell": {"Al": 10, "Mg": 12, "O": 48, "Si": 6, "Y": 6}, "shows_crystalline_order": false, "formation_energy_ev_per_atom": -3.13, "r2scan_gap_ev": 4.226, "hse06_gap_ev": 5.285, "relaxation": {"converged": true, "steps": 10, "energy_change_ev": -0.129, "largest_force_left_ev_per_angstrom": 0.049}, "structure_from_the_learned_potential": {"cubic_cell_side_angstrom": 10.07, "positions_angstrom": {"Al": [[5.817, 0.73, 2.821], [3.602, 0.316, 4.483], [2.228, 1.626, 9.586], [6.59, 1.672, 0.282], [1.65, 0.449, 1.77], [7.337, 2.512, 7.227], [4.222, 9.551, 0.235], [3.798, 5.612, 5.419], [9.479, 2.544, 5.204], [0.133, 3.401, 7.898]], "Mg": [[1.325, 8.664, 9.589], [4.996, 1.112, 7.615], [9.031, 0.569, 8.961], [6.958, 4.296, 1.994], [8.646, 1.438, 2.622], [2.835, 2.778, 3.008], [5.788, 3.077, 4.426], [0.619, 9.824, 4.227], [5.499, 7.4, 7.7], [1.577, 7.292, 5.656], [1.349, 6.212, 8.176], [8.55, 9.213, 1.494]], "O": [[2.405, 1.984, 1.23], [5.328, 6.367, 5.947], [7.51, 7.03, 7.675], [2.569, 9.007, 5.395], [5.395, 0.522, 1.078], [6.389, 5.041, 3.807], [8.04, 3.41, 5.704], [3.615, 0.594, 9.065], [4.4, 3.172, 8.187], [9.427, 5.5, 3.99], [2.496, 5.67, 6.623], [2.727, 9.105, 1.191], [2.342, 8.488, 7.901], [4.819, 9.124, 7.046], [6.748, 4.17, 7.765], [0.485, 7.833, 4.105], [6.843, 6.213, 0.87], [8.955, 2.219, 7.921], [9.009, 7.362, 2.077], [8.148, 0.933, 0.641], [5.011, 5.62, 9.151], [5.032, 9.376, 3.947], [6.1, 3.454, 0.253], [3.331, 0.959, 6.344], [2.156, 0.785, 3.543], [3.318, 6.668, 4.111], [0.045, 0.024, 2.315], [8.991, 4.483, 1.614], [6.592, 1.49, 8.605], [0.019, 7.321, 6.996], [1.52, 4.669, 2.608], [7.836, 7.488, 4.574], [4.496, 1.706, 3.647], [6.805, 2.346, 2.669], [0.886, 0.477, 9.776], [4.384, 6.565, 1.649], [6.276, 1.609, 6.03], [1.276, 6.744, 0.089], [9.214, 0.837, 4.939], [0.683, 3.217, 6.179], [9.185, 8.328, 9.359], [3.889, 3.917, 4.914], [9.829, 2.906, 3.493], [8.429, 9.495, 7.214], [5.139, 8.094, 9.726], [1.679, 2.912, 8.575], [9.857, 4.984, 8.483], [7.378, 9.881, 3.055]], "Si": [[5.558, 4.053, 8.875], [3.211, 9.38, 6.88], [9.158, 7.116, 3.662], [8.821, 8.023, 7.737], [10.014, 4.392, 2.87], [5.369, 6.621, 0.364]], "Y": [[2.811, 3.188, 6.668], [7.316, 9.827, 5.324], [5.493, 7.107, 3.649], [9.038, 6.116, 0.112], [2.236, 6.784, 2.134], [7.455, 5.505, 5.892]]}}, "structure_relaxed_by_dft": {"cubic_cell_side_angstrom": 10.07, "positions_angstrom": {"Al": [[5.862, 0.688, 2.803], [3.649, 0.261, 4.408], [2.256, 1.639, 9.582], [6.614, 1.708, 0.328], [1.65, 0.452, 1.717], [7.342, 2.495, 7.231], [4.229, 9.583, 0.237], [3.731, 5.621, 5.378], [9.46, 2.566, 5.209], [0.124, 3.352, 7.909]], "Mg": [[1.344, 8.66, 9.499], [5.027, 1.111, 7.627], [9.028, 0.579, 8.98], [6.921, 4.292, 1.987], [8.662, 1.447, 2.602], [2.933, 2.714, 3.013], [5.828, 3.042, 4.414], [0.612, 9.867, 4.198], [5.477, 7.366, 7.681], [1.508, 7.448, 5.912], [1.317, 6.045, 8.243], [8.59, 9.196, 1.453]], "O": [[2.443, 1.987, 1.228], [5.287, 6.328, 5.927], [7.467, 7.041, 7.687], [2.697, 8.972, 5.329], [5.423, 0.513, 1.075], [6.359, 4.987, 3.795], [7.989, 3.395, 5.671], [3.634, 0.612, 9.06], [4.402, 3.215, 8.135], [9.371, 5.511, 4.064], [2.46, 5.708, 6.619], [2.737, 9.099, 1.17], [2.342, 8.538, 7.795], [4.887, 9.124, 7.029], [6.771, 4.162, 7.751], [0.402, 7.89, 4.316], [6.811, 6.287, 0.934], [8.969, 2.162, 7.862], [9.125, 7.366, 2.147], [8.182, 0.963, 0.645], [5.061, 5.651, 9.097], [5.083, 9.336, 3.882], [6.083, 3.498, 0.242], [3.382, 0.957, 6.322], [2.185, 0.781, 3.522], [3.371, 6.636, 4.008], [0.073, 0.007, 2.304], [8.913, 4.5, 1.659], [6.59, 1.533, 8.64], [0.007, 7.31, 7.242], [1.413, 4.802, 2.568], [7.78, 7.48, 4.584], [4.558, 1.669, 3.646], [6.808, 2.334, 2.587], [0.922, 0.469, 9.793], [4.337, 6.501, 1.576], [6.29, 1.57, 6.039], [1.254, 6.771, 0.047], [9.209, 0.858, 4.939], [0.664, 3.255, 6.18], [9.061, 8.363, 9.475], [3.823, 3.914, 4.864], [9.826, 2.933, 3.498], [8.44, 9.492, 7.249], [5.111, 8.108, 9.719], [1.689, 2.901, 8.557], [9.828, 4.892, 8.58], [7.434, 9.89, 3.047]], "Si": [[5.569, 4.062, 8.844], [3.291, 9.388, 6.816], [9.155, 7.13, 3.742], [8.753, 8.038, 7.848], [9.952, 4.433, 2.904], [5.357, 6.636, 0.333]], "Y": [[2.802, 3.144, 6.631], [7.329, 9.797, 5.319], [5.493, 7.05, 3.563], [9.061, 6.112, 0.165], [2.228, 6.817, 2.092], [7.413, 5.49, 5.863]]}}, "run_times": ["a learned potential's quench at 7 K/ps in LAMMPS, 4 melts to a run, 4 runs (401 atoms): 3,348 to 4,242 s each on 4 vCPUs (AMD EPYC).", "a learned potential's quench of 6 small cells in LAMMPS (82 atoms): 258 s on 4 vCPUs (AMD EPYC).", "r²SCAN relaxation, 6 runs (80 to 82 atoms): 24 to 65 s each on 16 vCPUs (Intel Xeon).", "r²SCAN single point, 6 runs (80 to 82 atoms): 6 to 16 s each on 16 vCPUs (AMD EPYC, Intel Xeon).", "HSE06 single point, 6 runs (80 to 82 atoms): 12 to 26 s each on 16 vCPUs (AMD EPYC, Intel Xeon)."]}